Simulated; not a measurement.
{"material": "P6₃/mmc CuScO₂(10-10) on I-42d CuPN₂(110)", "family": "junctions of semiconductors and insulators", "design": {"substrate": "CuPN2", "film": "CuScO2", "fit": 1}, "method": "One abrupt interface between two stoichiometric slabs in vacuum, at 0 K, with the film strained to the substrate. Indices are on the axes of each space group's standard setting. Each crystal was relaxed beforehand in r²SCAN+rVV10 in VASP. The learned potential PET-MAD ranked its faces and endings, and with D3 chose the arrangement, and but for magnetic metals and some other magnets set the film's thinning and inner displacements and each slab's far face, which DFT holds as they are. r²SCAN+rVV10 in our DFT code (PAW, 480 eV, dipole correction) relaxed up to 6 Å on each side of the interface, and the same atoms of each slab alone, for up to three pairs of endings. The values are those of the pair with the highest work of separation less the cost of its two cuts, which is the potential's less what the bare slabs gain in DFT. Band edges are those of the unstrained bulk crystals in HSE06, plus any spin–orbit shift from r²SCAN in VASP, lined up by the atoms' potentials in each slab's middle, and followed to the interface along any field there.", "check_against_measurements": {"summary": "The valence offsets were compared with published measurements on 103 pairs, whatever face was measured, and the conduction offsets on 40, many of them derived from measured gaps. They were 0.91 and 0.93 eV off (root mean square). Half of the valence offsets were within 0.38 eV, but 19 missed by over 1 eV, and the worst by 3.9 eV. Sorted afterwards, those with a face that is said to be made neutral by a partly filled plane, or with a warning of a field, did no better than predicting no change, and those with a gap of over 6 eV were about 1.2 eV off. The work and the dipole are unchecked. About a fifth of the library was added after this comparison: most of its magnets, ordered alloys and semimetals, every crystal of over 24 atoms, and those with Pr, Nd or a noble gas.", "properties": {"valence offset": {"bar": "missed, with a mean error in a change of 0.92 eV, against a bar of 0.35 and 1.76 for predicting no change", "least_change_taken_as_resolved": "0.95 eV"}, "conduction offset": {"bar": "missed, with a mean error in a change of 0.70 eV, against a bar of 0.35 and 1.42 for predicting no change", "least_change_taken_as_resolved": "0.95 eV"}}}, "known_limit": "Our DFT code often warns that a k-mesh, which is shifted off Γ, lacks the crystal's symmetry. For 107 bulk crystals with that warning, the HSE06 gaps were within 0.1 eV of VASP's. Its effect on the slabs is untested.", "warnings": ["Nothing tests how far the two crystals would react in time, or whether this interface could be grown. Other faces, endings or oxygen contents can give very different values."], "caution": "Some of these results are doubtful; see the notes after them.", "substrate": {"formula": "CuPN2", "space_group": "I-42d", "lattice_lengths_A": [4.45, 4.45, 7.667], "face": "(110)", "cells_in_the_ending": 1, "outer_planes_before_relaxing": "CuPN, N at 0.5 Å, CuPN at 1.8 Å, N at 2.1 Å", "on_the_relaxed_bare_face": "each element's outermost atom lies at a depth of 0.0 Å for N, 0.2 Å for Cu and 0.9 Å for P", "hse06_gap_eV": 3.29, "r2scan_rvv10_gap_without_spin_orbit_coupling_eV": 2.12, "spin_orbit_coupling_included": true, "bare_ionisation_energy_eV": 6.5, "bare_electron_affinity_eV": 3.21}, "film": {"formula": "CuScO2", "space_group": "P6_3/mmc", "lattice_lengths_A": [3.212, 3.212, 11.378], "face": "(10-10)", "cells_in_the_ending": 1, "outer_planes_before_relaxing": "CuO₂, Sc₂ at 0.9 Å, CuO₂ at 1.9 Å, CuO₂ at 2.8 Å", "on_the_relaxed_bare_face": "each element's outermost atom lies at a depth of 0.0 Å for O, 0.1 Å for Cu and 0.9 Å for Sc", "note": "The lattice lengths are the unstrained crystal's, and the bare levels the strained film's.", "hse06_gap_eV": 3.65, "r2scan_rvv10_gap_without_spin_orbit_coupling_eV": 2.55, "spin_orbit_coupling_included": true, "bare_ionisation_energy_eV": 5.71, "bare_electron_affinity_eV": 2.06}, "fit": "2 cells of CuScO₂(10-10) on 3 of CuPN₂(110), with [1-210] along [1-10], in 72.4 Å² and 256 atoms; the film is strained by +1.1% and −2.0% in the plane and +0.3% along its normal", "values": {"valence_offset_eV": -0.16, "conduction_offset_eV": 0.2, "work_of_separation_J_per_m2": 1.63, "shortest_distance_across_A": 1.61, "interface_dipole_eV": -0.94, "alignment": "straddling (type I), with the lower conduction edge in CuPN₂ and the higher valence edge in CuPN₂"}, "standard_errors": {}, "definitions": {"valence_offset_eV": "The film's valence edge less the substrate's.", "conduction_offset_eV": "The film's conduction edge less the substrate's.", "work_of_separation_J_per_m2": "The energy to part the interface into two relaxed slabs, with the film still strained.", "shortest_distance_across_A": "The shortest distance between an atom of the substrate and one of the film.", "interface_dipole_eV": "How far joining raises the film's levels against the substrate's, from where a common vacuum level puts them."}, "search": ["the learned potential PET-MAD, with D3's dispersion, relaxed 32 placings, and has a work of separation of 1.81 J/m² for this one", "CuPN₂ ends, before relaxing and in one cell of its face, in CuPN, N at 0.5 Å, CuPN at 1.8 Å, N at 2.1 Å", "CuScO₂ ends, before relaxing and in one cell of its face, in CuO₂, Sc₂ at 0.9 Å, CuO₂ at 1.9 Å, CuO₂ at 2.8 Å"], "other_endings": [], "bonding": "shortest distance across 1.61 Å (O–P, the film's atom first); contacts within 1.17 times their covalent radii and 0.7 Å of both atoms' shortest: O–P 2.8 per nm² at 1.61 Å, O–Cu 2.8 per nm² at 1.97–2.02 Å, Cu–N 1.4 per nm² at 2.10 Å, Sc–N 5.5 per nm² at 2.16–2.63 Å, Cu–P 1.4 per nm² at 2.18 Å, Cu–Cu 1.4 per nm² at 2.44 Å, Sc–Cu 1.4 per nm² at 3.20 Å", "structure": {"cell_A": [[3.993, 4.864, 0.0], [-10.886, 4.864, 0.0], [0.0, 0.0, 51.2]], "symbols": "N Cu P N N Cu P N N Cu P N N Cu P N N Cu P N N Cu P N N Cu P N N Cu P N N Cu P N N Cu P N N Cu P N N Cu P N N Cu P N N Cu P N N Cu P N N Cu P N N Cu P N N Cu P N N Cu P N N Cu P N N Cu P N N Cu P N N Cu P N N Cu P N N Cu P N N Cu P N N Cu P N N Cu P N N Cu P N N Cu P N N Cu P N N Cu P N N Cu P N N Cu P N N Cu P N N Cu P N Cu O O Sc Sc Cu O O Cu O O Sc Sc Cu O O Cu O O Sc Sc Cu O O Cu O O Sc Sc Cu O O Cu O O Sc Sc Cu O O Cu O O Sc Sc Cu O O Cu O O Sc Sc Cu O O Cu O O Sc Sc Cu O O Cu O O Sc Sc Cu O O Cu O O Sc Sc Cu O O Cu O O Sc Sc Cu O O Cu O O Sc Sc Cu O O Cu O O Sc Sc Cu O O Cu O O Sc Sc Cu O O", "substrate_atoms": 144, "positions_from_the_learned_potential_A": [[-4.74, 8.11, 6.85], [-6.16, 6.94, 7.14], [-8.33, 4.46, 7.71], [-1.91, 5.21, 7.62], [-4.38, 5.37, 8.65], [-3.89, 7.37, 8.66], [3.98, 4.86, 8.92], [-6.02, 3.24, 9.19], [-1.56, 5.68, 10.24], [-8.41, 4.85, 10.47], [-6.41, 7.3, 10.49], [-4.83, 7.69, 10.72], [-6.34, 2.84, 11.81], [-6.89, 9.73, 12.04], [-3.93, 7.3, 12.04], [-4.02, 5.68, 12.3], [-4.5, 8.11, 13.35], [-6.41, 7.3, 13.61], [-8.41, 4.86, 13.61], [-1.88, 5.27, 13.88], [-4.36, 5.27, 14.92], [-3.93, 7.3, 15.19], [-6.89, 9.73, 15.19], [-6.01, 3.25, 15.45], [-1.54, 5.68, 16.49], [-8.41, 4.86, 16.76], [-6.41, 7.3, 16.76], [-4.84, 7.7, 17.02], [-2.36, 7.7, 18.07], [-6.89, 9.73, 18.33], [-3.93, 7.3, 18.33], [-4.02, 5.68, 18.6], [-4.5, 8.11, 19.64], [-6.4, 7.3, 19.91], [-8.39, 4.87, 19.9], [-1.87, 5.29, 20.13], [-4.34, 5.27, 21.23], [-3.95, 7.3, 21.55], [-6.86, 9.71, 21.45], [-6.05, 3.26, 21.75], [-1.6, 5.7, 22.72], [-8.36, 4.83, 23.1], [-6.37, 7.3, 23.1], [-4.82, 7.73, 23.37], [-2.32, 7.66, 24.47], [-5.71, 4.66, 24.71], [-3.97, 7.24, 24.78], [-4.1, 5.64, 24.95], [1.18, 3.25, 6.85], [-0.23, 2.08, 7.14], [1.59, 4.46, 7.71], [-6.87, 5.21, 7.62], [-9.34, 5.37, 8.65], [2.03, 2.5, 8.66], [-0.98, 4.86, 8.92], [-6.99, 8.1, 9.19], [-6.52, 5.68, 10.24], [1.51, 4.85, 10.47], [-0.48, 2.44, 10.49], [1.1, 2.83, 10.72], [-7.31, 7.71, 11.81], [-0.97, 4.86, 12.04], [-8.89, 7.3, 12.04], [-8.98, 5.68, 12.3], [1.42, 3.25, 13.35], [-0.48, 2.43, 13.61], [1.51, 4.86, 13.61], [-6.84, 5.27, 13.88], [-9.32, 5.27, 14.92], [-8.89, 7.3, 15.19], [-0.97, 4.86, 15.19], [-6.98, 8.11, 15.45], [-6.5, 5.68, 16.49], [1.51, 4.86, 16.76], [-0.48, 2.43, 16.76], [1.09, 2.83, 17.02], [-7.32, 7.7, 18.07], [-0.97, 4.86, 18.33], [-8.89, 7.3, 18.33], [-8.98, 5.68, 18.6], [1.42, 3.25, 19.64], [-0.48, 2.43, 19.89], [1.53, 4.87, 19.9], [-6.81, 5.28, 20.16], [-9.28, 5.28, 21.21], [-8.86, 7.31, 21.48], [-0.97, 4.88, 21.44], [-6.95, 8.1, 21.74], [-6.5, 5.68, 22.8], [1.56, 4.82, 22.94], [-0.49, 2.43, 23.0], [1.08, 2.87, 23.26], [-7.32, 7.69, 24.39], [-6.83, 9.69, 24.49], [-8.89, 7.14, 24.51], [-9.0, 5.6, 24.79], [-3.78, 3.25, 6.85], [-1.2, 6.94, 7.14], [-3.37, 4.46, 7.71], [3.05, 5.21, 7.62], [0.58, 5.37, 8.65], [-2.93, 2.5, 8.66], [-5.93, 4.86, 8.92], [-1.06, 3.24, 9.19], [-0.59, 0.81, 10.24], [-3.45, 4.85, 10.47], [-5.44, 2.44, 10.49], [-3.86, 2.83, 10.72], [-1.39, 2.84, 11.81], [-5.93, 4.86, 12.04], [-2.96, 2.43, 12.04], [0.94, 5.68, 12.3], [-3.54, 3.25, 13.35], [-1.45, 7.3, 13.61], [-3.45, 4.86, 13.61], [3.08, 5.27, 13.88], [0.6, 5.27, 14.92], [-2.96, 2.43, 15.19], [-5.93, 4.86, 15.19], [-1.06, 3.25, 15.45], [-0.57, 0.81, 16.49], [-3.45, 4.86, 16.76], [-1.45, 7.3, 16.76], [-3.87, 2.83, 17.02], [-1.39, 2.83, 18.07], [-5.93, 4.86, 18.33], [-2.96, 2.43, 18.33], [0.94, 5.68, 18.6], [-3.54, 3.25, 19.64], [-5.45, 2.46, 19.93], [-3.45, 4.87, 19.91], [3.11, 5.26, 20.14], [0.61, 5.3, 21.19], [-2.98, 2.47, 21.48], [-5.92, 4.88, 21.5], [-1.06, 3.25, 21.67], [-0.58, 0.81, 22.72], [-3.46, 4.88, 23.24], [-1.48, 7.31, 23.08], [-3.9, 2.88, 23.28], [-1.43, 2.78, 24.25], [-1.03, 4.78, 24.38], [-2.95, 2.21, 24.47], [0.87, 5.52, 24.6], [-4.37, 7.72, 44.3], [-5.78, 8.88, 44.34], [-2.96, 6.57, 44.35], [-9.43, 5.77, 43.46], [-5.3, 2.38, 43.46], [0.08, 4.08, 42.46], [1.49, 2.91, 42.61], [-1.35, 5.24, 42.61], [-7.37, 4.08, 41.6], [-8.79, 5.24, 41.6], [-5.95, 2.91, 41.61], [-6.64, 9.58, 40.73], [-2.11, 5.86, 40.73], [1.07, 5.29, 39.81], [2.48, 4.13, 39.78], [-0.34, 6.45, 39.78], [-4.37, 7.73, 38.89], [-5.79, 8.89, 38.89], [-2.95, 6.56, 38.9], [-9.59, 5.9, 37.96], [-1.15, 7.11, 37.96], [0.08, 4.08, 37.02], [1.49, 2.91, 37.02], [-1.35, 5.24, 37.02], [-7.36, 4.08, 36.1], [-8.79, 5.24, 36.11], [-5.95, 2.91, 36.11], [-6.6, 9.55, 35.17], [-2.15, 5.9, 35.17], [-0.92, 2.87, 34.23], [0.49, 1.69, 34.23], [-2.34, 4.03, 34.23], [-4.37, 7.73, 33.32], [-5.79, 8.89, 33.32], [-2.95, 6.56, 33.32], [-9.59, 5.9, 32.38], [-1.15, 7.11, 32.38], [0.08, 4.08, 31.44], [1.49, 2.91, 31.44], [-1.35, 5.24, 31.44], [-7.34, 4.09, 30.61], [-8.78, 5.22, 30.55], [-5.95, 2.91, 30.54], [-6.58, 9.54, 29.63], [-2.19, 5.92, 29.59], [-0.9, 2.91, 28.7], [0.52, 1.71, 28.71], [-2.37, 4.03, 28.67], [-4.37, 7.89, 26.83], [-5.71, 8.83, 27.83], [-3.03, 6.65, 27.79], [-9.55, 5.78, 26.87], [-1.31, 7.14, 26.82], [0.4, 4.47, 26.33], [1.56, 2.94, 25.9], [-1.36, 5.22, 26.28], [-6.37, 5.29, 44.3], [-7.78, 6.45, 44.34], [-4.96, 4.13, 44.35], [-7.43, 8.2, 43.46], [-3.31, 4.81, 43.46], [-1.92, 1.65, 42.46], [-0.5, 0.48, 42.61], [-3.34, 2.81, 42.61], [-5.37, 6.51, 41.6], [-6.79, 7.67, 41.6], [-3.95, 5.34, 41.61], [-8.63, 7.15, 40.73], [-4.1, 3.43, 40.73], [-0.92, 2.86, 39.81], [0.48, 1.7, 39.78], [-2.34, 4.02, 39.78], [-6.36, 5.3, 38.89], [-7.79, 6.46, 38.89], [-4.95, 4.13, 38.9], [-7.59, 8.33, 37.96], [-3.15, 4.68, 37.96], [-1.92, 1.65, 37.02], [-0.51, 0.48, 37.02], [-3.34, 2.81, 37.02], [-5.37, 6.51, 36.1], [-6.79, 7.67, 36.11], [-3.95, 5.34, 36.11], [-8.59, 7.11, 35.17], [-4.15, 3.47, 35.17], [1.07, 5.3, 34.23], [2.49, 4.12, 34.23], [-0.35, 6.46, 34.23], [-6.36, 5.3, 33.32], [-7.79, 6.46, 33.32], [-4.95, 4.13, 33.32], [-7.59, 8.33, 32.38], [-3.15, 4.68, 32.38], [-1.92, 1.65, 31.44], [-0.51, 0.48, 31.44], [-3.34, 2.81, 31.44], [-5.38, 6.49, 30.61], [-6.78, 7.67, 30.55], [-3.96, 5.34, 30.54], [-8.57, 7.09, 29.63], [-4.14, 3.46, 29.6], [1.03, 5.25, 28.7], [2.49, 4.09, 28.68], [-0.36, 6.47, 28.64], [-6.39, 5.25, 27.77], [-7.76, 6.44, 27.77], [-4.97, 4.12, 27.77], [-7.48, 8.32, 26.9], [-3.25, 4.84, 26.78], [-1.97, 1.66, 26.76], [-0.58, 0.51, 26.34], [-3.38, 2.86, 25.88]], "relaxed_positions_A": [[-4.74, 8.11, 6.85], [-6.16, 6.94, 7.14], [-8.33, 4.46, 7.71], [-1.91, 5.21, 7.62], [-4.38, 5.37, 8.65], [-3.89, 7.37, 8.66], [3.98, 4.86, 8.92], [-6.02, 3.24, 9.19], [-1.56, 5.68, 10.24], [-8.41, 4.85, 10.47], [-6.41, 7.3, 10.49], [-4.83, 7.69, 10.72], [-6.34, 2.84, 11.81], [-6.89, 9.73, 12.04], [-3.93, 7.3, 12.04], [-4.02, 5.68, 12.3], [-4.5, 8.11, 13.35], [-6.41, 7.3, 13.61], [-8.41, 4.86, 13.61], [-1.88, 5.27, 13.88], [-4.36, 5.27, 14.92], [-3.93, 7.3, 15.19], [-6.89, 9.73, 15.19], [-6.01, 3.25, 15.45], [-1.54, 5.68, 16.49], [-8.41, 4.86, 16.76], [-6.41, 7.3, 16.76], [-4.84, 7.7, 17.02], [-2.36, 7.7, 18.07], [-6.89, 9.73, 18.33], [-3.93, 7.3, 18.33], [-4.02, 5.68, 18.6], [-4.5, 8.11, 19.64], [-6.41, 7.3, 19.92], [-8.39, 4.87, 19.91], [-1.88, 5.29, 20.14], [-4.35, 5.27, 21.23], [-3.96, 7.29, 21.54], [-6.86, 9.71, 21.46], [-6.05, 3.26, 21.76], [-1.59, 5.69, 22.74], [-8.34, 4.83, 23.15], [-6.37, 7.3, 23.1], [-4.82, 7.72, 23.38], [-2.32, 7.66, 24.48], [-5.7, 4.66, 24.77], [-3.97, 7.26, 24.82], [-4.07, 5.64, 24.97], [1.18, 3.25, 6.85], [-0.23, 2.08, 7.14], [1.59, 4.46, 7.71], [-6.87, 5.21, 7.62], [-9.34, 5.37, 8.65], [2.03, 2.5, 8.66], [-0.98, 4.86, 8.92], [-6.99, 8.1, 9.19], [-6.52, 5.68, 10.24], [1.51, 4.85, 10.47], [-0.48, 2.44, 10.49], [1.1, 2.83, 10.72], [-7.31, 7.71, 11.81], [-0.97, 4.86, 12.04], [-8.89, 7.3, 12.04], [-8.98, 5.68, 12.3], [1.42, 3.25, 13.35], [-0.48, 2.43, 13.61], [1.51, 4.86, 13.61], [-6.84, 5.27, 13.88], [-9.32, 5.27, 14.92], [-8.89, 7.3, 15.19], [-0.97, 4.86, 15.19], [-6.98, 8.11, 15.45], [-6.5, 5.68, 16.49], [1.51, 4.86, 16.76], [-0.48, 2.43, 16.76], [1.09, 2.83, 17.02], [-7.32, 7.7, 18.07], [-0.97, 4.86, 18.33], [-8.89, 7.3, 18.33], [-8.98, 5.68, 18.6], [1.42, 3.25, 19.64], [-0.48, 2.43, 19.89], [1.52, 4.87, 19.9], [-6.82, 5.27, 20.16], [-9.29, 5.27, 21.22], [-8.88, 7.31, 21.49], [-0.97, 4.87, 21.45], [-6.96, 8.1, 21.76], [-6.5, 5.68, 22.81], [1.57, 4.84, 23.0], [-0.5, 2.43, 23.03], [1.07, 2.86, 23.29], [-7.32, 7.69, 24.4], [-6.82, 9.69, 24.52], [-8.89, 7.15, 24.54], [-8.99, 5.61, 24.83], [-3.78, 3.25, 6.85], [-1.2, 6.94, 7.14], [-3.37, 4.46, 7.71], [3.05, 5.21, 7.62], [0.58, 5.37, 8.65], [-2.93, 2.5, 8.66], [-5.93, 4.86, 8.92], [-1.06, 3.24, 9.19], [-0.59, 0.81, 10.24], [-3.45, 4.85, 10.47], [-5.44, 2.44, 10.49], [-3.86, 2.83, 10.72], [-1.39, 2.84, 11.81], [-5.93, 4.86, 12.04], [-2.96, 2.43, 12.04], [0.94, 5.68, 12.3], [-3.54, 3.25, 13.35], [-1.45, 7.3, 13.61], [-3.45, 4.86, 13.61], [3.08, 5.27, 13.88], [0.6, 5.27, 14.92], [-2.96, 2.43, 15.19], [-5.93, 4.86, 15.19], [-1.06, 3.25, 15.45], [-0.57, 0.81, 16.49], [-3.45, 4.86, 16.76], [-1.45, 7.3, 16.76], [-3.87, 2.83, 17.02], [-1.39, 2.83, 18.07], [-5.93, 4.86, 18.33], [-2.96, 2.43, 18.33], [0.94, 5.68, 18.6], [-3.54, 3.25, 19.64], [-5.45, 2.46, 19.93], [-3.45, 4.87, 19.91], [3.1, 5.26, 20.15], [0.6, 5.28, 21.2], [-3.0, 2.45, 21.49], [-5.93, 4.88, 21.5], [-1.06, 3.25, 21.7], [-0.57, 0.81, 22.74], [-3.48, 4.9, 23.22], [-1.49, 7.31, 23.08], [-3.9, 2.89, 23.3], [-1.43, 2.79, 24.29], [-1.05, 4.82, 24.44], [-2.96, 2.23, 24.51], [0.86, 5.53, 24.66], [-4.38, 7.72, 44.35], [-5.79, 8.88, 44.4], [-2.97, 6.57, 44.4], [-9.44, 5.76, 43.51], [-5.31, 2.38, 43.52], [0.07, 4.08, 42.51], [1.48, 2.91, 42.66], [-1.36, 5.24, 42.66], [-7.38, 4.08, 41.65], [-8.8, 5.24, 41.65], [-5.96, 2.91, 41.66], [-6.65, 9.58, 40.78], [-2.12, 5.86, 40.78], [1.06, 5.29, 39.86], [2.47, 4.13, 39.83], [-0.35, 6.45, 39.83], [-4.38, 7.73, 38.94], [-5.8, 8.89, 38.95], [-2.96, 6.56, 38.95], [-9.6, 5.9, 38.01], [-1.16, 7.11, 38.01], [0.07, 4.08, 37.07], [1.48, 2.91, 37.07], [-1.36, 5.24, 37.07], [-7.37, 4.08, 36.16], [-8.8, 5.24, 36.16], [-5.96, 2.91, 36.16], [-6.6, 9.55, 35.22], [-2.16, 5.9, 35.22], [-0.93, 2.86, 34.28], [0.48, 1.69, 34.28], [-2.35, 4.03, 34.28], [-4.38, 7.73, 33.37], [-5.8, 8.89, 33.37], [-2.96, 6.56, 33.37], [-9.6, 5.9, 32.43], [-1.16, 7.11, 32.43], [0.07, 4.08, 31.49], [1.48, 2.91, 31.49], [-1.36, 5.24, 31.49], [-7.34, 4.1, 30.66], [-8.78, 5.23, 30.61], [-5.96, 2.91, 30.59], [-6.59, 9.54, 29.67], [-2.2, 5.92, 29.63], [-0.92, 2.9, 28.71], [0.51, 1.71, 28.74], [-2.38, 4.03, 28.72], [-4.37, 7.92, 26.86], [-5.7, 8.82, 27.9], [-3.05, 6.65, 27.83], [-9.54, 5.78, 26.91], [-1.33, 7.14, 26.86], [0.38, 4.44, 26.38], [1.57, 2.96, 25.94], [-1.36, 5.2, 26.35], [-6.38, 5.29, 44.35], [-7.79, 6.44, 44.4], [-4.97, 4.13, 44.4], [-7.44, 8.2, 43.51], [-3.32, 4.81, 43.52], [-1.93, 1.65, 42.51], [-0.51, 0.48, 42.66], [-3.35, 2.81, 42.66], [-5.38, 6.51, 41.65], [-6.8, 7.67, 41.65], [-3.96, 5.34, 41.66], [-8.64, 7.15, 40.78], [-4.11, 3.43, 40.78], [-0.93, 2.86, 39.86], [0.47, 1.7, 39.83], [-2.35, 4.02, 39.83], [-6.37, 5.3, 38.94], [-7.8, 6.46, 38.95], [-4.96, 4.12, 38.95], [-7.6, 8.33, 38.01], [-3.16, 4.68, 38.01], [-1.93, 1.65, 37.07], [-0.52, 0.48, 37.07], [-3.35, 2.81, 37.07], [-5.38, 6.51, 36.16], [-6.8, 7.67, 36.16], [-3.96, 5.34, 36.16], [-8.6, 7.11, 35.22], [-4.16, 3.47, 35.22], [1.06, 5.3, 34.28], [2.48, 4.12, 34.28], [-0.36, 6.46, 34.28], [-6.37, 5.3, 33.37], [-7.8, 6.46, 33.37], [-4.96, 4.12, 33.37], [-7.6, 8.33, 32.43], [-3.16, 4.68, 32.43], [-1.93, 1.65, 31.49], [-0.52, 0.48, 31.49], [-3.35, 2.81, 31.49], [-5.41, 6.47, 30.67], [-6.79, 7.67, 30.61], [-3.97, 5.34, 30.59], [-8.58, 7.1, 29.67], [-4.14, 3.45, 29.65], [1.03, 5.25, 28.73], [2.5, 4.09, 28.72], [-0.37, 6.46, 28.69], [-6.41, 5.23, 27.79], [-7.76, 6.43, 27.83], [-4.99, 4.1, 27.83], [-7.44, 8.29, 26.93], [-3.28, 4.83, 26.83], [-1.98, 1.61, 26.78], [-0.56, 0.48, 26.36], [-3.39, 2.87, 25.92]], "largest_force_eV_per_A": 0.052}, "notes_on_the_results": {"warnings": ["The joined cell has next to no gap in r²SCAN, so the offsets depend on how the states there are filled."]}, "run_times": ["structure search with the learned potential PET-MAD and D3 (256 atoms): 657 s on 16 vCPUs (AMD EPYC).", "r²SCAN+rVV10 potentials and edges of a bulk crystal in our DFT code, 2 runs (8 atoms): 4 to 6 s each on 16 vCPUs (AMD EPYC).", "HSE06 band edges of a bulk crystal in our DFT code, 2 runs (8 atoms): 6 to 8 s each on 16 vCPUs (AMD EPYC).", "r²SCAN+rVV10 relaxation of a slab in our DFT code, 3 runs (112 to 256 atoms): 360 to 1,376 s each on 16 vCPUs (Intel Xeon).", "r²SCAN+rVV10 single point of a slab in our DFT code, 3 runs (112 to 256 atoms): 102 to 515 s each on 16 vCPUs (Intel Xeon)."]}